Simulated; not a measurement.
{"material": "Cmcm Hf₃AlN(001) on P4/nmm NdOCl(001)", "family": "metals on semiconductors and insulators", "design": {"substrate": "NdOCl", "film": "Hf3AlN", "fit": 1}, "method": "One abrupt interface between two stoichiometric slabs in vacuum, at 0 K, with the film strained to the substrate. Indices are on the axes of each space group's standard setting. Each crystal was relaxed beforehand in r²SCAN+rVV10 in VASP. The learned potential PET-MAD ranked its faces and endings, and with D3 chose the arrangement, and but for magnetic metals and some other magnets set the film's thinning and inner displacements and each slab's far face, which DFT holds as they are. r²SCAN+rVV10 in our DFT code (PAW, 480 eV, dipole correction) relaxed up to 6 Å on each side of the interface, and the same atoms of each slab alone, for up to three pairs of endings. The values are those of the pair with the highest work of separation less the cost of its two cuts, which is the potential's less what the bare slabs gain in DFT. Band edges are those of the unstrained bulk crystals in HSE06, plus any spin–orbit shift from r²SCAN in VASP, lined up by the atoms' potentials in each slab's middle, and followed to the interface along any field there.", "check_against_measurements": {"summary": "The barriers were compared with published measurements on 249 pairs, whatever face was measured and with a pair's two barriers related by its measured gap, and were 0.45 eV off for electrons and 0.53 for holes (root mean square), with the largest misses on wide gaps. Their differences between two substrates under one metal beat predicting none, though for electrons only narrowly without the gaps of over 5 eV, but those between two metals on one substrate didn't: they were 0.44 eV off against 0.38, though 70% of those measured at 0.2 eV or more had the right sign. The works were compared with those of 62 pairs, mostly from liquid drops on ceramics or glass and then raised by 28% (the median by which the solid metals' calculated surface energies exceed their liquids' measured surface tensions), and were 0.76 J/m² too high on average, most of all on nitrides, SiC and diamond, and their differences were worse than predicting none (1.04 against 0.54 J/m²). The dipole is unchecked. Where two metals' barriers were calculated to differ by 0.65 eV or more, the measured difference was typically a third of that, so a ranking of metals is the calculation's, and may not hold in real contacts. The 25 electron barriers that were calculated at 0.6 eV or less, with 1.5 eV or more for holes, were 0.5 eV too low on average. About a fifth of the library was added after this comparison: most of its magnets, ordered alloys and semimetals, every crystal of over 24 atoms, and those with Pr, Nd or a noble gas. Eleven electron barriers with those metals, seven of them Cr's, were then 0.77 eV off, or 0.43 without Cr on BN, which was 2.2 eV too low. Three more were stopped unfinished.", "properties": {"electron barrier": {"bar": "missed, with an error in a change of substrate of 0.63 eV, against a bar of 0.40 and 1.31 for predicting no change", "least_change_taken_as_resolved": "0.65 eV"}, "hole barrier": {"bar": "missed, with an error in a change of substrate of 0.80 eV, against a bar of 0.40 and 1.71 for predicting no change", "least_change_taken_as_resolved": "0.8 eV"}}, "failed": {"a barrier's change between two metals on one substrate": "an error of 0.44 eV, against a bar of 0.40 and 0.38 for predicting no change", "work of separation": "an error in a change of 1.04 J/m², against a bar of 0.45 and 0.54 for predicting no change"}}, "known_limit": "Against measurements of liquid metals on crystals with a gap, this method's works of separation did worse than predicting no change. They are those of ideal, clean faces, and can be many times the measured ones, above all on diamond, SiC and nitrides.", "warnings": ["The 4f electrons of Nd are held in the core, as for a trivalent atom, by pslibrary's PAW files with an added f projector that was set by agreement with VASP.", "In real NdOCl, 4f levels can lie inside this gap, which may then be narrower by half an eV or more, and neither code has them.", "Nothing tests how far the two crystals would react in time, or whether this interface could be grown. Other faces, endings or oxygen contents can give very different values."], "substrate": {"formula": "NdOCl", "space_group": "P4/nmm", "lattice_lengths_A": [4.031, 4.031, 6.765], "face": "(001)", "cells_in_the_ending": 1, "outer_planes_before_relaxing": "Cl, Nd at 1.3 Å, O₂ at 2.5 Å", "on_the_relaxed_bare_face": "each element's outermost atom lies at a depth of 0.0 Å for Cl, 1.4 Å for Nd and 2.6 Å for O", "hse06_gap_eV": 5.94, "r2scan_rvv10_gap_without_spin_orbit_coupling_eV": 5.06, "spin_orbit_coupling_included": true, "bare_ionisation_energy_eV": 8.0, "bare_electron_affinity_eV": 2.06}, "film": {"formula": "Hf3AlN", "space_group": "Cmcm", "lattice_lengths_A": [3.295, 11.325, 8.834], "face": "(001)", "cells_in_the_ending": 1, "outer_planes_before_relaxing": "Hf, N at 0.4 Å, Hf at 0.7 Å, HfAl at 2.6 Å", "on_the_relaxed_bare_face": "each element's outermost atom lies at a depth of 0.0 Å for Hf, 0.2 Å for N and 2.5 Å for Al", "note": "The lattice lengths are the unstrained crystal's, and the bare levels the strained film's.", "bare_work_function_eV": 3.71}, "fit": "7 cells of Hf₃AlN(001) on 8 of NdOCl(001), with [010] along [1-10], in 130.0 Å² and 249 atoms; the film is strained by +0.7% and −1.1% in the plane and +0.4% along its normal", "values": {"electron_barrier_eV": 1.36, "hole_barrier_eV": 4.58, "work_of_separation_J_per_m2": 0.63, "shortest_distance_across_A": 2.61, "interface_dipole_eV": 0.29}, "standard_errors": {}, "definitions": {"electron_barrier_eV": "The substrate's conduction edge less the Fermi level.", "hole_barrier_eV": "The Fermi level less the substrate's valence edge.", "work_of_separation_J_per_m2": "The energy to part the interface into two relaxed slabs, with the film still strained.", "shortest_distance_across_A": "The shortest distance between an atom of the substrate and one of the film.", "interface_dipole_eV": "How far joining raises the film's levels against the substrate's, from where a common vacuum level puts them."}, "search": ["the learned potential PET-MAD, with D3's dispersion, relaxed 32 placings of 2 pairs of endings, and has a work of separation of 0.82 J/m² for this one", "NdOCl ends, before relaxing and in one cell of its face, in Cl, Nd at 1.3 Å, O₂ at 2.5 Å", "Hf₃AlN ends, before relaxing and in one cell of its face, in Hf, N at 0.4 Å, Hf at 0.7 Å, HfAl at 2.6 Å", "the potential has no spin, and was given La in place of Nd"], "other_endings": ["in the same DFT with Hf₃AlN ending in HfAl, Hf at 1.8 Å, N at 2.2 Å, Hf at 2.6 Å, which ranks 0.07 J/m² behind: electron barrier 1.36 eV, hole barrier 4.58 eV, dipole +0.56 eV and work of separation 0.55 J/m², with a bare work function of 3.98 eV for Hf₃AlN and Hf–Cl nearest across (its joined cell's furthest atom, of Cl, moved 0.45 Å)"], "bonding": "shortest distance across 2.61 Å (Hf–Cl, the film's atom first); contacts within 1.17 times their covalent radii and 0.7 Å of both atoms' shortest: Hf–Cl 6.9 per nm² at 2.61–3.23 Å", "structure": {"cell_A": [[-8.062, 8.062, 0.0], [-4.031, -12.094, 0.0], [0.0, 0.0, 46.08]], "symbols": "Cl Nd O O Nd Cl Cl Nd O O Nd Cl Cl Nd O O Nd Cl Cl Nd O O Nd Cl Cl Nd O O Nd Cl Cl Nd O O Nd Cl Cl Nd O O Nd Cl Cl Nd O O Nd Cl Cl Nd O O Nd Cl Cl Nd O O Nd Cl Cl Nd O O Nd Cl Cl Nd O O Nd Cl Cl Nd O O Nd Cl Cl Nd O O Nd Cl Cl Nd O O Nd Cl Cl Nd O O Nd Cl Cl Nd O O Nd Cl Cl Nd O O Nd Cl Cl Nd O O Nd Cl Cl Nd O O Nd Cl Cl Nd O O Nd Cl Cl Nd O O Nd Cl Cl Nd O O Nd Cl Cl Nd O O Nd Cl Hf Al Hf N Hf Hf Al Hf N Hf Hf Al Hf N Hf Hf Al Hf N Hf Hf Al Hf N Hf Hf Al Hf N Hf Hf Al Hf N Hf Hf Al Hf N Hf Hf Al Hf N Hf Hf Al Hf N Hf Hf Al Hf N Hf Hf Al Hf N Hf Hf Al Hf N Hf Hf Al Hf N Hf Hf Al Hf N Hf Hf Al Hf N Hf Hf Al Hf N Hf Hf Al Hf N Hf Hf Al Hf N Hf Hf Al Hf N Hf Hf Al Hf N Hf", "substrate_atoms": 144, "positions_from_the_learned_potential_A": [[-6.05, -4.03, 6.57], [-8.06, -2.02, 8.01], [-8.06, -4.03, 9.26], [-6.04, -2.01, 9.25], [-6.04, -4.03, 10.49], [-8.06, -2.02, 11.89], [-6.05, -4.03, 13.62], [-8.06, -2.02, 14.95], [-8.06, -4.03, 16.13], [-6.05, -2.02, 16.13], [-6.05, -4.03, 17.32], [-8.06, -2.02, 18.65], [-6.05, -4.03, 20.38], [-8.05, -2.02, 21.72], [-8.06, -4.04, 23.01], [-6.05, -2.02, 23.06], [-6.05, -4.05, 24.2], [-8.18, -2.1, 25.75], [-6.05, 0.0, 6.57], [-8.06, 2.02, 8.01], [-8.06, 0.0, 9.26], [-6.04, 2.02, 9.25], [-6.04, 0.0, 10.49], [-8.06, 2.02, 11.89], [-6.05, -0.0, 13.62], [-8.06, 2.02, 14.95], [-8.06, 0.0, 16.13], [-6.05, 2.02, 16.13], [-6.05, -0.0, 17.32], [-8.06, 2.02, 18.65], [-6.05, -0.0, 20.38], [-8.04, 1.99, 21.71], [-8.04, -0.02, 23.02], [-6.02, 1.99, 23.01], [-6.04, -0.01, 24.28], [-8.1, 2.09, 25.49], [-6.05, 4.03, 6.57], [-8.06, 6.05, 8.01], [-8.06, 4.03, 9.26], [-10.07, -6.05, 9.25], [-6.04, 4.03, 10.49], [-8.06, 6.05, 11.89], [-6.05, 4.03, 13.62], [-8.06, 6.05, 14.95], [-8.06, 4.03, 16.13], [-6.05, 6.05, 16.13], [-6.05, 4.03, 17.32], [-8.06, 6.05, 18.65], [-6.05, 4.03, 20.38], [-8.07, 6.06, 21.68], [-8.05, 4.04, 22.93], [-6.06, 6.04, 22.96], [-6.07, 4.03, 24.17], [-8.11, 6.11, 25.49], [-10.08, 0.0, 6.57], [-4.03, -6.05, 8.01], [-4.03, -8.06, 9.26], [-10.07, 2.02, 9.25], [-10.08, 0.0, 10.49], [-4.03, -6.05, 11.89], [-10.08, -0.0, 13.62], [-4.03, -6.05, 14.95], [-4.03, -8.06, 16.13], [-10.08, 2.02, 16.13], [-10.08, -0.0, 17.32], [-4.03, -6.05, 18.65], [-10.08, -0.0, 20.38], [-4.04, -6.04, 21.68], [-4.02, -8.05, 22.97], [-2.02, -6.05, 22.93], [-10.07, 0.02, 24.17], [-4.09, -6.0, 25.5], [-2.02, -4.03, 6.57], [-4.03, -2.02, 8.01], [-4.03, -4.03, 9.26], [-2.01, -2.01, 9.25], [-2.01, -4.03, 10.49], [-4.03, -2.02, 11.89], [-2.02, -4.03, 13.62], [-4.03, -2.02, 14.95], [-4.03, -4.03, 16.13], [-2.02, -2.02, 16.13], [-2.02, -4.03, 17.32], [-4.03, -2.02, 18.65], [-2.02, -4.03, 20.38], [-4.04, -2.01, 21.72], [-4.05, -4.03, 22.97], [-2.02, -2.0, 22.97], [-2.0, -4.04, 24.14], [-3.93, -2.14, 25.7], [-2.02, 0.0, 6.57], [-4.03, 2.02, 8.01], [-4.03, 0.0, 9.26], [-6.04, -10.08, 9.25], [-2.01, 0.0, 10.49], [-4.03, 2.02, 11.89], [-2.02, 0.0, 13.62], [-4.03, 2.02, 14.95], [-4.03, 0.0, 16.13], [-2.02, 2.02, 16.13], [-2.02, 0.0, 17.32], [-4.03, 2.02, 18.65], [-2.02, 0.0, 20.38], [-4.03, 2.01, 21.72], [-4.03, 0.0, 23.06], [-6.04, -10.08, 23.02], [-2.0, 0.0, 24.2], [-3.95, 2.13, 25.77], [-6.05, -8.06, 6.57], [-8.06, -6.05, 8.01], [-8.06, -8.06, 9.26], [-6.04, -6.05, 9.25], [-6.04, -8.06, 10.49], [-8.06, -6.05, 11.89], [-6.05, -8.06, 13.62], [-8.06, -6.05, 14.95], [-4.03, 4.03, 16.13], [-6.05, -6.05, 16.13], [-6.05, -8.06, 17.32], [-8.06, -6.05, 18.65], [-6.05, -8.06, 20.38], [-8.07, -6.05, 21.7], [-4.03, 4.02, 22.99], [-6.06, -6.04, 22.98], [-6.03, -8.04, 24.19], [-8.24, -6.21, 25.65], [-10.08, -4.03, 6.57], [-4.03, -10.08, 8.01], [-12.09, -4.03, 9.26], [-10.07, -2.01, 9.25], [-10.08, -4.03, 10.49], [-4.03, -10.08, 11.89], [-10.08, -4.03, 13.62], [-4.03, -10.08, 14.95], [0.0, 0.0, 16.13], [-10.08, -2.02, 16.13], [-10.08, -4.03, 17.32], [-4.03, -10.08, 18.65], [-10.08, -4.03, 20.38], [-4.03, -10.07, 21.71], [-4.04, -12.08, 22.98], [-10.06, -2.01, 22.98], [-10.09, -4.05, 24.19], [-3.85, -9.92, 25.66], [-4.88, 3.38, 39.28], [-6.06, -9.26, 39.51], [-2.23, 0.73, 37.54], [-2.33, -1.47, 37.14], [-7.06, -8.26, 36.81], [-4.39, -10.92, 34.96], [-3.17, 1.67, 34.95], [-7.06, -8.26, 33.11], [-2.34, -1.46, 32.75], [-2.23, 0.73, 32.37], [-4.88, 3.39, 30.53], [-6.08, -9.2, 30.5], [-2.17, 0.67, 28.75], [-2.26, -1.48, 28.27], [-7.06, -8.25, 28.0], [-11.79, -3.53, 39.28], [-8.94, -4.07, 39.51], [-9.14, -6.18, 37.54], [-5.21, 3.71, 37.14], [-9.93, -3.08, 36.81], [-7.27, -5.74, 34.96], [-10.08, -5.24, 34.95], [-9.94, -3.07, 33.11], [-5.22, 3.72, 32.75], [-9.14, -6.18, 32.4], [-11.79, -3.5, 30.57], [-8.99, -4.05, 30.5], [-9.11, -6.18, 28.56], [-5.21, 3.7, 28.24], [-9.94, -3.07, 28.01], [-6.6, -6.41, 39.28], [-3.76, -6.95, 39.51], [-3.95, -9.06, 37.54], [-4.06, -11.26, 37.14], [-4.75, -5.96, 36.81], [-10.15, -0.56, 34.96], [-4.89, -8.12, 34.95], [-4.76, -5.95, 33.11], [-4.07, -11.25, 32.75], [-3.95, -9.06, 32.4], [-6.64, -6.4, 30.57], [-3.81, -6.93, 30.51], [-3.96, -9.08, 28.56], [-4.02, -11.32, 28.34], [-4.75, -6.03, 27.98], [-9.48, -1.23, 39.28], [-6.64, -1.77, 39.51], [-6.83, -3.87, 37.54], [-6.94, -6.08, 37.14], [-7.63, -0.78, 36.81], [-4.97, -3.44, 34.96], [-7.77, -2.94, 34.95], [-7.64, -0.77, 33.11], [-6.95, -6.07, 32.75], [-6.83, -3.87, 32.37], [-9.49, -1.23, 30.53], [-6.63, -1.71, 30.49], [-6.76, -3.93, 28.75], [-6.87, -6.11, 28.34], [-7.58, -0.75, 27.99], [-4.3, -4.11, 39.28], [-9.52, 3.41, 39.51], [-9.71, 1.31, 37.54], [-9.82, -0.89, 37.14], [-2.45, -3.66, 36.81], [-7.85, 1.75, 34.96], [-2.59, -5.82, 34.95], [-2.46, -3.65, 33.11], [-9.83, -0.88, 32.75], [-9.72, 1.3, 32.39], [-4.3, -4.08, 30.55], [-9.55, 3.45, 30.53], [-9.68, 1.27, 28.7], [-9.79, -0.89, 28.24], [-2.47, -3.63, 28.08], [-7.18, 1.08, 39.28], [-4.33, 0.53, 39.51], [-4.53, -1.57, 37.54], [-4.63, -3.77, 37.14], [-5.33, 1.53, 36.81], [-2.66, -1.13, 34.96], [-5.47, -0.64, 34.95], [-5.34, 1.53, 33.11], [-4.65, -3.76, 32.75], [-4.53, -1.57, 32.42], [-7.19, 1.1, 30.58], [-4.39, 0.53, 30.49], [-4.54, -1.55, 28.46], [-4.62, -3.84, 28.27], [-5.34, 1.48, 27.99], [-2.0, -1.8, 39.28], [-7.21, 5.72, 39.51], [-7.41, 3.61, 37.54], [-7.51, 1.41, 37.14], [-8.21, 6.71, 36.81], [-5.54, 4.05, 34.96], [-8.35, 4.55, 34.95], [-8.22, 6.72, 33.11], [-7.53, 1.42, 32.75], [-7.4, 3.61, 32.39], [-2.03, -1.8, 30.55], [-7.23, 5.77, 30.5], [-7.37, 3.57, 28.69], [-7.48, 1.37, 28.36], [-8.14, 6.71, 27.98]], "relaxed_positions_A": [[-6.05, -4.03, 6.57], [-8.06, -2.02, 8.01], [-8.06, -4.03, 9.26], [-6.04, -2.01, 9.25], [-6.04, -4.03, 10.49], [-8.06, -2.02, 11.89], [-6.05, -4.03, 13.62], [-8.06, -2.02, 14.95], [-8.06, -4.03, 16.13], [-6.05, -2.02, 16.13], [-6.05, -4.03, 17.32], [-8.06, -2.02, 18.65], [-6.05, -4.03, 20.38], [-8.06, -2.03, 21.73], [-8.06, -4.03, 22.95], [-6.05, -2.01, 22.98], [-6.03, -4.04, 24.07], [-8.25, -2.03, 25.6], [-6.05, 0.0, 6.57], [-8.06, 2.02, 8.01], [-8.06, 0.0, 9.26], [-6.04, 2.02, 9.25], [-6.04, 0.0, 10.49], [-8.06, 2.02, 11.89], [-6.05, 0.0, 13.62], [-8.06, 2.02, 14.95], [-8.06, 0.0, 16.13], [-6.05, 2.02, 16.13], [-6.05, 0.0, 17.32], [-8.06, 2.02, 18.65], [-6.05, 0.0, 20.38], [-8.05, 2.0, 21.73], [-8.06, -0.03, 22.91], [-6.02, 2.01, 22.91], [-6.07, 0.02, 24.16], [-8.07, 2.04, 25.29], [-6.05, 4.03, 6.57], [-8.06, 6.05, 8.01], [-8.06, 4.03, 9.26], [-10.07, -6.05, 9.25], [-6.04, 4.03, 10.49], [-8.06, 6.05, 11.89], [-6.05, 4.03, 13.62], [-8.06, 6.05, 14.95], [-8.06, 4.03, 16.13], [-6.05, 6.05, 16.13], [-6.05, 4.03, 17.32], [-8.06, 6.05, 18.65], [-6.05, 4.03, 20.38], [-8.06, 6.06, 21.68], [-8.05, 4.05, 22.85], [-6.07, 6.04, 22.89], [-6.05, 4.04, 24.06], [-8.18, 6.11, 25.35], [-10.08, 0.0, 6.57], [-4.03, -6.05, 8.01], [-4.03, -8.06, 9.26], [-10.07, 2.02, 9.25], [-10.08, 0.0, 10.49], [-4.03, -6.05, 11.89], [-10.08, 0.0, 13.62], [-4.03, -6.05, 14.95], [-4.03, -8.06, 16.13], [-10.08, 2.02, 16.13], [-10.08, 0.0, 17.32], [-4.03, -6.05, 18.65], [-10.08, 0.0, 20.38], [-4.04, -6.05, 21.68], [-4.03, -8.05, 22.89], [-2.03, -6.06, 22.86], [-10.09, -0.0, 24.05], [-4.09, -5.93, 25.36], [-2.02, -4.03, 6.57], [-4.03, -2.02, 8.01], [-4.03, -4.03, 9.26], [-2.01, -2.01, 9.25], [-2.01, -4.03, 10.49], [-4.03, -2.02, 11.89], [-2.02, -4.03, 13.62], [-4.03, -2.02, 14.95], [-4.03, -4.03, 16.13], [-2.02, -2.02, 16.13], [-2.02, -4.03, 17.32], [-4.03, -2.02, 18.65], [-2.02, -4.03, 20.38], [-4.05, -2.0, 21.73], [-4.05, -4.03, 22.86], [-2.02, -2.0, 22.86], [-2.0, -4.04, 24.03], [-3.83, -2.24, 25.52], [-2.02, 0.0, 6.57], [-4.03, 2.02, 8.01], [-4.03, 0.0, 9.26], [-6.04, -10.08, 9.25], [-2.01, 0.0, 10.49], [-4.03, 2.02, 11.89], [-2.02, 0.0, 13.62], [-4.03, 2.02, 14.95], [-4.03, 0.0, 16.13], [-2.02, 2.02, 16.13], [-2.02, 0.0, 17.32], [-4.03, 2.02, 18.65], [-2.02, 0.0, 20.38], [-4.02, 2.01, 21.73], [-4.04, 0.0, 22.98], [-6.05, -10.08, 22.96], [-2.01, -0.01, 24.07], [-4.02, 2.19, 25.61], [-6.05, -8.06, 6.57], [-8.06, -6.05, 8.01], [-8.06, -8.06, 9.26], [-6.04, -6.05, 9.25], [-6.04, -8.06, 10.49], [-8.06, -6.05, 11.89], [-6.05, -8.06, 13.62], [-8.06, -6.05, 14.95], [-4.03, 4.03, 16.13], [-6.05, -6.05, 16.13], [-6.05, -8.06, 17.32], [-8.06, -6.05, 18.65], [-6.05, -8.06, 20.38], [-8.07, -6.05, 21.73], [-4.03, 4.02, 22.89], [-6.05, -6.03, 22.9], [-6.03, -8.04, 24.13], [-8.14, -6.23, 25.42], [-10.08, -4.03, 6.57], [-4.03, -10.08, 8.01], [-12.09, -4.03, 9.26], [-10.07, -2.01, 9.25], [-10.08, -4.03, 10.49], [-4.03, -10.08, 11.89], [-10.08, -4.03, 13.62], [-4.03, -10.08, 14.95], [0.0, 0.0, 16.13], [-10.08, -2.02, 16.13], [-10.08, -4.03, 17.32], [-4.03, -10.08, 18.65], [-10.08, -4.03, 20.38], [-4.03, -10.07, 21.73], [-4.05, -12.09, 22.89], [-10.07, -2.02, 22.89], [-10.1, -4.05, 24.13], [-3.84, -10.01, 25.44], [-4.88, 3.39, 39.2], [-6.06, -9.25, 39.43], [-2.23, 0.74, 37.46], [-2.33, -1.46, 37.06], [-7.06, -8.26, 36.73], [-4.39, -10.92, 34.88], [-3.17, 1.68, 34.87], [-7.07, -8.25, 33.03], [-2.34, -1.45, 32.67], [-2.23, 0.74, 32.28], [-4.88, 3.38, 30.45], [-6.11, -9.21, 30.42], [-2.13, 0.64, 28.71], [-2.25, -1.5, 28.19], [-7.05, -8.25, 27.88], [-11.79, -3.52, 39.2], [-8.94, -4.07, 39.43], [-9.14, -6.17, 37.46], [-5.21, 3.72, 37.06], [-9.94, -3.07, 36.73], [-7.27, -5.73, 34.88], [-10.08, -5.23, 34.87], [-9.94, -3.07, 33.03], [-5.22, 3.73, 32.67], [-9.14, -6.17, 32.3], [-11.76, -3.54, 30.48], [-8.97, -4.01, 30.42], [-9.1, -6.19, 28.54], [-5.2, 3.7, 28.15], [-9.93, -3.07, 27.89], [-6.61, -6.4, 39.2], [-3.76, -6.95, 39.43], [-3.96, -9.05, 37.46], [-4.06, -11.25, 37.06], [-4.75, -5.95, 36.73], [-10.15, -0.55, 34.88], [-4.9, -8.11, 34.87], [-4.76, -5.94, 33.03], [-4.07, -11.24, 32.67], [-3.96, -9.06, 32.3], [-6.59, -6.43, 30.48], [-3.79, -6.92, 30.42], [-3.94, -9.09, 28.53], [-4.01, -11.31, 28.23], [-4.75, -6.04, 27.88], [-9.49, -1.22, 39.2], [-6.64, -1.76, 39.43], [-6.84, -3.87, 37.46], [-6.94, -6.07, 37.06], [-7.63, -0.77, 36.73], [-4.97, -3.43, 34.88], [-7.77, -2.93, 34.87], [-7.64, -0.76, 33.03], [-6.95, -6.06, 32.67], [-6.84, -3.86, 32.29], [-9.48, -1.22, 30.45], [-6.67, -1.73, 30.41], [-6.74, -3.96, 28.71], [-6.88, -6.11, 28.24], [-7.57, -0.75, 27.87], [-4.3, -4.1, 39.2], [-9.52, 3.42, 39.43], [-9.72, 1.32, 37.46], [-9.82, -0.89, 37.06], [-2.45, -3.65, 36.73], [-7.85, 1.75, 34.88], [-2.59, -5.81, 34.87], [-2.46, -3.64, 33.03], [-9.83, -0.88, 32.67], [-9.72, 1.32, 32.3], [-4.28, -4.12, 30.46], [-9.56, 3.46, 30.45], [-9.65, 1.27, 28.66], [-9.78, -0.89, 28.15], [-2.46, -3.64, 27.95], [-7.18, 1.08, 39.2], [-4.34, 0.54, 39.43], [-4.53, -1.56, 37.46], [-4.64, -3.77, 37.06], [-5.33, 1.53, 36.73], [-2.67, -1.13, 34.88], [-5.47, -0.63, 34.87], [-5.34, 1.54, 33.03], [-4.65, -3.76, 32.67], [-4.53, -1.57, 32.3], [-7.16, 1.06, 30.49], [-4.37, 0.58, 30.41], [-4.51, -1.59, 28.48], [-4.6, -3.84, 28.18], [-5.34, 1.48, 27.88], [-2.0, -1.8, 39.2], [-7.22, 5.72, 39.43], [-7.41, 3.62, 37.46], [-7.52, 1.42, 37.06], [-8.21, 6.72, 36.73], [-5.55, 4.06, 34.88], [-8.35, 4.56, 34.87], [-8.22, 6.72, 33.03], [-7.53, 1.43, 32.67], [-7.41, 3.62, 32.3], [-1.98, -1.81, 30.46], [-7.24, 5.75, 30.43], [-7.36, 3.55, 28.64], [-7.46, 1.37, 28.25], [-8.12, 6.71, 27.88]], "largest_force_eV_per_A": 0.028}, "run_times": ["structure search with the learned potential PET-MAD and D3 (249 atoms): 264 s on 16 vCPUs (AMD EPYC).", "r²SCAN+rVV10 potentials and edges of a bulk crystal in our DFT code (6 atoms): 5 s on 16 vCPUs (AMD EPYC).", "HSE06 band edges of a bulk crystal in our DFT code (6 atoms): 30 s on 16 vCPUs (Intel Xeon).", "r²SCAN+rVV10 relaxation of a slab in our DFT code, 5 runs (105 to 249 atoms): 172 to 2,642 s each on 16 vCPUs (AMD EPYC, Intel Xeon).", "r²SCAN+rVV10 single point of a slab in our DFT code, 2 runs (249 atoms): 631 to 877 s each on 60 vCPUs (Intel Xeon).", "r²SCAN+rVV10 single point of a slab in our DFT code, 3 runs (105 to 144 atoms): 275 to 329 s each on 16 vCPUs (AMD EPYC)."]}